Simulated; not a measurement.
{"material": "P2₁/c NdS₂(100) on I-42d MgGeAs₂(001)", "family": "junctions of semiconductors and insulators", "design": {"substrate": "MgGeAs2", "film": "NdS2", "fit": 1}, "method": "One abrupt interface between two stoichiometric slabs in vacuum, at 0 K, with the film strained to the substrate. Indices are on the axes of each space group's standard setting. Each crystal was relaxed beforehand in r²SCAN+rVV10 in VASP. The learned potential PET-MAD ranked its faces and endings, and with D3 chose the arrangement, and but for magnetic metals and some other magnets set the film's thinning and inner displacements and each slab's far face, which DFT holds as they are. r²SCAN+rVV10 in our DFT code (PAW, 480 eV, dipole correction) relaxed up to 6 Å on each side of the interface, and the same atoms of each slab alone, for up to three pairs of endings. The values are those of the pair with the highest work of separation less the cost of its two cuts, which is the potential's less what the bare slabs gain in DFT. Band edges are those of the unstrained bulk crystals in HSE06, plus any spin–orbit shift from r²SCAN in VASP, lined up by the atoms' potentials in each slab's middle, and followed to the interface along any field there.", "check_against_measurements": {"summary": "The valence offsets were compared with published measurements on 103 pairs, whatever face was measured, and the conduction offsets on 40, many of them derived from measured gaps. They were 0.91 and 0.93 eV off (root mean square). Half of the valence offsets were within 0.38 eV, but 19 missed by over 1 eV, and the worst by 3.9 eV. Sorted afterwards, those with a face that is said to be made neutral by a partly filled plane, or with a warning of a field, did no better than predicting no change, and those with a gap of over 6 eV were about 1.2 eV off. The work and the dipole are unchecked. About a fifth of the library was added after this comparison: most of its magnets, ordered alloys and semimetals, every crystal of over 24 atoms, and those with Pr, Nd or a noble gas.", "properties": {"valence offset": {"bar": "missed, with a mean error in a change of 0.92 eV, against a bar of 0.35 and 1.76 for predicting no change", "least_change_taken_as_resolved": "0.95 eV"}, "conduction offset": {"bar": "missed, with a mean error in a change of 0.70 eV, against a bar of 0.35 and 1.42 for predicting no change", "least_change_taken_as_resolved": "0.95 eV"}}}, "known_limit": "Our DFT code often warns that a k-mesh, which is shifted off Γ, lacks the crystal's symmetry. For 107 bulk crystals with that warning, the HSE06 gaps were within 0.1 eV of VASP's. Its effect on the slabs is untested.", "warnings": ["The 4f electrons of Nd are held in the core, as for a trivalent atom, by pslibrary's PAW files with an added f projector that was set by agreement with VASP.", "In real NdS₂, 4f levels can lie inside this gap, which may then be narrower, and neither code has them.", "Nothing tests how far the two crystals would react in time, or whether this interface could be grown. Other faces, endings or oxygen contents can give very different values."], "caution": "Some of these results are doubtful; see the notes after them.", "substrate": {"formula": "MgGeAs2", "space_group": "I-42d", "lattice_lengths_A": [5.944, 5.944, 11.071], "face": "(001)", "cells_in_the_ending": 1, "outer_planes_before_relaxing": "As, MgGe at 1.4 Å, As₂ at 2.8 Å (the cut goes through a plane of As₂, and leaves it partly filled, with As)", "on_the_relaxed_bare_face": "each element's outermost atom lies at a depth of 0.0 Å for As, 1.0 Å for Ge and 1.1 Å for Mg", "hse06_gap_eV": 1.51, "r2scan_rvv10_gap_without_spin_orbit_coupling_eV": 1.25, "spin_orbit_coupling_included": true, "bare_ionisation_energy_eV": 5.18, "bare_electron_affinity_eV": 3.67}, "film": {"formula": "NdS2", "space_group": "P2_1/c", "lattice_lengths_A": [8.099, 4.035, 8.038], "face": "(100)", "cells_in_the_ending": 1, "outer_planes_before_relaxing": "S₂, Nd₂ at 0.7 Å, S₄ at 3.0 Å", "on_the_relaxed_bare_face": "each element's outermost atom lies at a depth of 0.0 Å for S and 0.9 Å for Nd", "note": "The lattice lengths are the unstrained crystal's, and the bare levels the strained film's.", "hse06_gap_eV": 1.02, "r2scan_rvv10_gap_without_spin_orbit_coupling_eV": 0.57, "spin_orbit_coupling_included": true, "bare_ionisation_energy_eV": 6.16, "bare_electron_affinity_eV": 5.14}, "fit": "2 cells of NdS₂(100) on 2 of MgGeAs₂(001), with [010] along [110], in 70.7 Å² and 136 atoms; the film is strained by +4.6% and +4.2% in the plane and −2.9% along its normal", "values": {"valence_offset_eV": -1.11, "conduction_offset_eV": -1.61, "work_of_separation_J_per_m2": 0.83, "shortest_distance_across_A": 2.51, "interface_dipole_eV": -0.14, "alignment": "a broken gap (type III), with the lower conduction edge in NdS₂ and the higher valence edge in MgGeAs₂"}, "standard_errors": {"valence_offset_eV": 0.2, "conduction_offset_eV": 0.2, "interface_dipole_eV": 0.2}, "definitions": {"valence_offset_eV": "The film's valence edge less the substrate's.", "conduction_offset_eV": "The film's conduction edge less the substrate's.", "work_of_separation_J_per_m2": "The energy to part the interface into two relaxed slabs, with the film still strained.", "shortest_distance_across_A": "The shortest distance between an atom of the substrate and one of the film.", "interface_dipole_eV": "How far joining raises the film's levels against the substrate's, from where a common vacuum level puts them.", "standard_errors": "Rough allowances for tied endings, a field in a slab, charge in r²SCAN's bands or a semimetal's gap on the k-mesh. They aren't statistical, and leave out the method's own error."}, "search": ["the learned potential PET-MAD, with D3's dispersion, relaxed 64 placings, and has a work of separation of 0.86 J/m² for this one", "MgGeAs₂ ends, before relaxing and in one cell of its face, in As, MgGe at 1.4 Å, As₂ at 2.8 Å (the cut goes through a plane of As₂, and leaves it partly filled, with As)", "NdS₂ ends, before relaxing and in one cell of its face, in S₂, Nd₂ at 0.7 Å, S₄ at 3.0 Å", "the potential has no spin, and was given La in place of Nd"], "other_endings": [], "bonding": "shortest distance across 2.51 Å (S–Ge, the film's atom first); contacts within 1.17 times their covalent radii and 0.7 Å of both atoms' shortest: S–Ge 2.8 per nm² at 2.51–2.52 Å, S–Mg 2.8 per nm² at 2.54–2.55 Å, Nd–As 2.8 per nm² at 2.96–2.99 Å", "structure": {"cell_A": [[5.944, 5.944, 0.0], [-5.944, 5.944, 0.0], [0.0, 0.0, 60.48]], "symbols": "As Mg Ge As As Mg Ge As As Mg Ge As As Mg Ge As As Mg Ge As As Mg Ge As As Mg Ge As As Mg Ge As As Mg Ge As As Mg Ge As As Mg Ge As As Mg Ge As As Mg Ge As As Mg Ge As As Mg Ge As As Mg Ge As S S Nd Nd S S S S Nd Nd S S S S Nd Nd S S S S Nd Nd S S S S Nd Nd S S S S Nd Nd S S S S Nd Nd S S S S Nd Nd S S S S Nd Nd S S S S Nd Nd S S S S Nd Nd S S S S Nd Nd S S", "substrate_atoms": 64, "positions_from_the_learned_potential_A": [[3.68, 4.07, 7.63], [-0.21, 3.31, 8.97], [-2.63, 5.51, 9.34], [1.44, 4.6, 10.52], [-1.4, 7.3, 10.41], [-2.97, 8.87, 11.85], [0.0, 0.03, 11.92], [1.34, 1.49, 13.28], [-1.34, 10.4, 13.28], [-2.97, 5.94, 14.66], [0.0, 2.97, 14.66], [-1.49, 7.58, 16.05], [1.49, 4.31, 16.05], [0.0, 0.0, 17.43], [2.97, 2.97, 17.43], [4.31, 4.46, 18.81], [-4.31, 7.43, 18.81], [0.0, 2.97, 20.2], [-2.97, 5.94, 20.2], [1.49, 4.61, 21.58], [-1.49, 7.28, 21.58], [2.97, 2.97, 22.97], [0.0, 0.0, 22.97], [1.37, 1.47, 24.35], [-1.39, 10.44, 24.32], [-2.9, 6.03, 25.88], [-0.05, 2.97, 25.65], [-1.39, 7.7, 27.22], [1.37, 4.31, 27.06], [-5.46, 6.27, 28.5], [-2.02, 9.58, 28.71], [1.69, 2.69, 28.78], [-2.26, 4.07, 7.63], [-0.21, 9.25, 8.97], [3.32, 5.51, 9.34], [-4.51, 4.6, 10.52], [4.55, 7.3, 10.41], [2.98, 8.87, 11.85], [0.0, 5.97, 11.92], [1.34, 7.43, 13.28], [-1.34, 4.46, 13.28], [2.97, 5.94, 14.66], [0.0, 8.92, 14.66], [-1.49, 1.63, 16.05], [1.49, 10.26, 16.05], [0.0, 5.94, 17.43], [-2.97, 2.97, 17.43], [-1.63, 4.46, 18.81], [1.63, 7.43, 18.81], [0.0, 8.92, 20.2], [2.97, 5.94, 20.2], [-4.46, 4.61, 21.58], [4.46, 7.28, 21.58], [-2.97, 2.97, 22.97], [0.0, 5.94, 22.97], [1.38, 7.4, 24.36], [-1.4, 4.5, 24.34], [3.05, 6.0, 25.89], [-0.04, 8.92, 25.63], [-1.38, 1.71, 27.23], [1.38, 10.26, 27.02], [0.47, 6.29, 28.48], [-1.99, 3.53, 28.79], [1.67, 8.67, 28.75], [3.65, 5.8, 52.85], [1.15, 9.25, 52.85], [0.83, 5.55, 52.02], [-1.57, 9.1, 52.01], [2.08, 7.16, 49.87], [-0.21, 10.82, 49.87], [0.0, 7.55, 49.81], [2.37, 3.98, 49.81], [1.21, 9.02, 47.59], [3.87, 5.75, 47.59], [-1.8, 8.88, 46.91], [1.04, 5.77, 46.91], [3.98, 5.8, 44.77], [1.15, 8.91, 44.77], [0.98, 5.65, 44.08], [-1.68, 8.93, 44.08], [2.13, 7.17, 41.94], [-0.25, 10.75, 41.93], [0.05, 7.51, 41.88], [2.43, 3.93, 41.88], [1.2, 9.03, 39.73], [3.87, 5.75, 39.73], [-1.8, 8.89, 39.05], [1.03, 5.77, 39.05], [3.98, 5.8, 36.91], [1.15, 8.92, 36.91], [0.98, 5.65, 36.22], [-1.68, 8.93, 36.22], [2.16, 7.12, 33.97], [-0.19, 10.72, 33.97], [0.06, 7.5, 33.92], [2.42, 3.93, 33.91], [1.29, 9.04, 31.78], [3.87, 5.64, 31.82], [-1.55, 8.82, 31.02], [0.98, 5.77, 30.89], [0.68, 2.83, 52.85], [-1.82, 6.28, 52.85], [-2.15, 2.58, 52.02], [-4.54, 6.12, 52.01], [-0.9, 4.19, 49.87], [-3.18, 7.84, 49.87], [-2.97, 4.58, 49.81], [-0.6, 1.0, 49.81], [-1.77, 6.05, 47.59], [0.9, 2.78, 47.59], [-4.77, 5.91, 46.91], [-1.94, 2.8, 46.91], [1.01, 2.83, 44.77], [-1.82, 5.94, 44.77], [-1.99, 2.68, 44.08], [-4.65, 5.96, 44.08], [-0.84, 4.2, 41.94], [-3.22, 7.78, 41.93], [-2.92, 4.54, 41.88], [-0.54, 0.96, 41.88], [-1.77, 6.05, 39.73], [0.89, 2.78, 39.73], [-4.77, 5.91, 39.05], [-1.94, 2.8, 39.05], [1.01, 2.83, 36.91], [-1.82, 5.94, 36.91], [-2.0, 2.68, 36.22], [-4.65, 5.96, 36.22], [-0.82, 4.18, 33.96], [-3.17, 7.76, 33.95], [-2.92, 4.54, 33.91], [-0.56, 0.92, 33.91], [-1.7, 6.07, 31.84], [0.91, 2.74, 31.77], [-4.76, 5.9, 30.89], [-1.81, 2.55, 31.03]], "relaxed_positions_A": [[3.68, 4.07, 7.63], [-0.21, 3.31, 8.97], [-2.63, 5.51, 9.34], [1.44, 4.6, 10.52], [-1.4, 7.3, 10.41], [-2.97, 8.87, 11.85], [0.0, 0.03, 11.92], [1.34, 1.49, 13.28], [-1.34, 10.4, 13.28], [-2.97, 5.94, 14.66], [0.0, 2.97, 14.66], [-1.49, 7.58, 16.05], [1.49, 4.31, 16.05], [0.0, 0.0, 17.43], [2.97, 2.97, 17.43], [4.31, 4.46, 18.81], [-4.31, 7.43, 18.81], [0.0, 2.97, 20.2], [-2.97, 5.94, 20.2], [1.49, 4.61, 21.58], [-1.49, 7.28, 21.58], [2.97, 2.97, 22.97], [0.0, 0.0, 22.97], [1.39, 1.46, 24.37], [-1.39, 10.44, 24.34], [-2.88, 6.01, 25.9], [-0.02, 2.98, 25.66], [-1.4, 7.73, 27.25], [1.35, 4.35, 27.13], [-5.49, 6.34, 28.49], [-2.04, 9.59, 28.76], [1.66, 2.73, 28.87], [-2.26, 4.07, 7.63], [-0.21, 9.25, 8.97], [3.32, 5.51, 9.34], [-4.51, 4.6, 10.52], [4.55, 7.3, 10.41], [2.98, 8.87, 11.85], [0.0, 5.97, 11.92], [1.34, 7.43, 13.28], [-1.34, 4.46, 13.28], [2.97, 5.94, 14.66], [0.0, 8.92, 14.66], [-1.49, 1.63, 16.05], [1.49, 10.26, 16.05], [0.0, 5.94, 17.43], [-2.97, 2.97, 17.43], [-1.63, 4.46, 18.81], [1.63, 7.43, 18.81], [0.0, 8.92, 20.2], [2.97, 5.94, 20.2], [-4.46, 4.61, 21.58], [4.46, 7.28, 21.58], [-2.97, 2.97, 22.97], [0.0, 5.94, 22.97], [1.39, 7.39, 24.38], [-1.39, 4.5, 24.35], [3.06, 5.99, 25.91], [-0.02, 8.93, 25.65], [-1.41, 1.78, 27.23], [1.34, 10.32, 27.09], [0.49, 6.37, 28.5], [-2.0, 3.57, 28.82], [1.66, 8.73, 28.84], [3.62, 5.78, 52.71], [1.12, 9.22, 52.71], [0.8, 5.52, 51.87], [-1.6, 9.07, 51.87], [2.05, 7.13, 49.73], [-0.24, 10.79, 49.73], [-0.03, 7.52, 49.67], [2.34, 3.95, 49.67], [1.17, 9.0, 47.45], [3.84, 5.72, 47.45], [-1.83, 8.86, 46.76], [1.01, 5.74, 46.77], [3.95, 5.77, 44.62], [1.12, 8.89, 44.63], [0.95, 5.62, 43.94], [-1.71, 8.9, 43.94], [2.1, 7.15, 41.79], [-0.28, 10.72, 41.79], [0.02, 7.48, 41.74], [2.4, 3.9, 41.74], [1.17, 9.0, 39.59], [3.84, 5.72, 39.59], [-1.83, 8.86, 38.9], [1.0, 5.74, 38.9], [3.95, 5.77, 36.76], [1.12, 8.89, 36.76], [0.95, 5.62, 36.08], [-1.71, 8.91, 36.08], [2.14, 7.1, 33.92], [-0.21, 10.66, 33.95], [0.03, 7.45, 33.88], [2.4, 3.9, 33.84], [1.29, 9.04, 31.76], [3.86, 5.56, 31.73], [-1.51, 8.76, 31.06], [0.96, 5.73, 30.92], [0.65, 2.8, 52.71], [-1.85, 6.25, 52.71], [-2.18, 2.55, 51.87], [-4.57, 6.1, 51.87], [-0.93, 4.16, 49.73], [-3.21, 7.82, 49.73], [-3.0, 4.55, 49.67], [-0.63, 0.98, 49.67], [-1.8, 6.03, 47.45], [0.87, 2.75, 47.45], [-4.8, 5.88, 46.76], [-1.97, 2.77, 46.77], [0.98, 2.8, 44.62], [-1.85, 5.92, 44.63], [-2.02, 2.65, 43.94], [-4.68, 5.93, 43.94], [-0.87, 4.17, 41.79], [-3.25, 7.75, 41.79], [-2.95, 4.51, 41.74], [-0.57, 0.93, 41.74], [-1.8, 6.03, 39.59], [0.86, 2.75, 39.59], [-4.8, 5.89, 38.9], [-1.97, 2.77, 38.9], [0.98, 2.8, 36.76], [-1.85, 5.92, 36.76], [-2.03, 2.65, 36.08], [-4.68, 5.93, 36.08], [-0.82, 4.15, 33.92], [-3.2, 7.73, 33.89], [-2.92, 4.54, 33.84], [-0.62, 0.86, 33.86], [-1.7, 6.08, 31.75], [0.8, 2.71, 31.74], [-4.8, 5.88, 30.9], [-1.86, 2.42, 31.06]], "largest_force_eV_per_A": 0.027}, "notes_on_the_results": {"warnings": ["MgGeAs₂'s bare levels, and so the dipole, are those of its partly filled plane, and may be far from a real surface's. So may the line-up, where the crystals hardly bond.", "In r²SCAN's narrower gaps the two crystals' bands overlap, so charge that passes between them may make the offsets too small.", "The joined cell has rearranged, moving an atom of As in MgGeAs₂ by 1.7 Å, and another search could end elsewhere.", "Alone, the slab of MgGeAs₂ has rearranged, moving an atom of As by 1.7 Å, much as in the joined cell. Its bare levels are that slab's, and the work is measured against it."]}, "run_times": ["structure search with the learned potential PET-MAD and D3 (136 atoms): 330 s on 16 vCPUs (AMD EPYC).", "r²SCAN+rVV10 potentials and edges of a bulk crystal in our DFT code, 2 runs (8 to 12 atoms): 6 to 9 s each on 16 vCPUs (AMD EPYC).", "HSE06 band edges of a bulk crystal in our DFT code (8 atoms): 21 s on 16 vCPUs (AMD EPYC).", "HSE06 band edges of a bulk crystal in our DFT code (12 atoms): 29 s on 16 vCPUs (AMD EPYC).", "r²SCAN+rVV10 relaxation of a slab in our DFT code, 3 runs (64 to 136 atoms): 48 to 272 s each on 16 vCPUs (AMD EPYC).", "r²SCAN+rVV10 single point of a slab in our DFT code, 3 runs (64 to 136 atoms): 80 to 322 s each on 16 vCPUs (AMD EPYC)."]}